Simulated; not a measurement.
{"formula": "Ba2Sn(OH)8", "space_group": "P2_1/c", "property": "effective masses", "method": {"name": "r²SCAN without spin–orbit coupling or phonons, as the bare bands' conductivity masses, averaged over each edge's carriers at 300 K", "program": "The DFT code and BoltzTraP2 26.3.1", "known_error": "We have no test on bands as narrow as its holes', whose masses depend strongly on the functional, and whose real carriers often hop as small polarons, while in our tests the electrons' masses of 12 semiconductors were 8% off HSE06's."}, "notes": ["A carrier's mass is the harmonic mean over directions.", "The distance to the next band is the least at one k-point, among the states within 0.1 eV of the edge.", "The remaining notes are on the crystal's structure and ground state.", "The gap in r²SCAN is typically 20 to 30% too narrow, by our tests."], "values": {"electron_mass_mₑ": 0.47, "electron_masses_by_direction_mₑ": {"at 6° from a": 0.45, "along b": 0.46, "at 6° from the normal to the ab plane": 0.49}, "electron_density_of_states_mass_mₑ": 0.46, "effective_density_of_conduction_states_at_300_K_per_cm3": 7.8e+18, "conduction_bottom_at": "Γ", "distance_to_the_next_conduction_band_eV": 1.01, "hole_mass_mₑ": 11, "hole_masses_by_direction_mₑ": {"at 9° from c": 8.2, "along b": 9.9, "at 9° from the normal to the bc plane": 25}, "hole_density_of_states_mass_mₑ": 12, "effective_density_of_valence_states_at_300_K_per_cm3": 1.1e+21, "valence_top_at": "Γ", "distance_to_the_next_valence_band_eV": 0.0}, "structure": {"cell": {"a": 6.2, "b": 11.427, "c": 6.462, "beta": 113.88}, "sites": [["Ba", "4e", 0.2751, 0.131, 0.6078], ["Sn", "2a", 0, 0, 0], ["O", "4e", 0.0056, 0.1666, 0.8725], ["O", "4e", 0.1158, 0.5593, 0.2618], ["O", "4e", 0.3448, 0.0313, 0.2314], ["O", "4e", 0.4218, 0.7285, 0.4592], ["H", "4e", 0.1492, 0.6947, 0.7321], ["H", "4e", 0.2309, 0.6238, 0.3343], ["H", "4e", 0.3448, 0.7425, 0.0522], ["H", "4e", 0.4171, 0.0856, 0.1634]], "relaxed_in": "r²SCAN", "starting_structure": "a guess, made by putting other elements into another crystal's structure, and relaxing or resizing it with learned potentials"}, "ground_state": {"method": "r²SCAN", "program": "dft", "energy_above_hull_meV_per_atom": 0, "magnetic_order": "none"}, "run_times": {"this_property": ["r²SCAN single point with band energies, 5 runs (38 atoms, 24 k-points): from 16 s (bands at 44 k-points) to 98 s (bands at 320 k-points) on 16 vCPUs, summing to 3.1 min.", "r²SCAN single point with band energies (38 atoms, 24 k-points, bands at 1 k-point): 17 s on 4 vCPUs (Intel Xeon).", "BoltzTraP2, band interpolation and Boltzmann transport (38 atoms, 11 bands, 405 irreducible k-points): 6 s on 4 vCPUs (Intel Xeon).", "Together these used 51 vCPU-minutes."]}}